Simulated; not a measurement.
{"series": "The 180° wall on (11-20), the armchair inversion boundary, in AlN alloyed with Mg and Zr in the ratio 1:1, in arrangement 1", "what_changes": "the share of its Al that is replaced", "about": "These values are gathered from the members' own records, and the series may have further members that aren't given here. A pair of members is compared in the methods that have both. The methods disagree on it if two put it in opposite orders, each by more than any stated margin, and it's otherwise too close to tell if one is within that margin. Signs are counted likewise. A percentage is null where the mean size is within the margin. Agreement between methods doesn't show that they're right.", "quantities": [{"quantity": "the wall's energy, in mJ/m²", "methods_and_checks": ["Plane-wave PAW DFT at 0 K in the DFT code. The structures are r²SCAN+rVV10's, and the other methods are single points on those, scaled to their own lattices. No directly measured wall energy was found to check these against."], "members": [{"member": "8.3%", "r²SCAN+rVV10": 270.0, "r²SCAN": 257.0, "PBEsol": 265.0, "LDA": 279.0, "HSE06": 259.0}, {"member": "16.7%", "r²SCAN+rVV10": 262.0, "r²SCAN": 250.0, "PBEsol": 253.0, "LDA": 265.0, "HSE06": 251.0}, {"member": "25.0%", "r²SCAN+rVV10": 261.0, "r²SCAN": 251.0, "PBEsol": 248.0, "LDA": 260.0, "HSE06": 247.0}, {"member": "33.3%", "r²SCAN+rVV10": 237.0, "r²SCAN": 228.0, "PBEsol": 226.0, "LDA": 236.0, "HSE06": 225.0}, {"member": "41.7%", "r²SCAN+rVV10": 221.0, "r²SCAN": 212.0, "PBEsol": 208.0, "LDA": 219.0, "HSE06": 208.0}, {"member": "50.0%", "note": "As those two cells relaxed, 2 of their 120 rows moved by over a third of a reversal, so the walls aren't all flat.", "r²SCAN+rVV10": 173.0, "r²SCAN": 167.0, "PBEsol": 162.0, "LDA": 170.0, "HSE06": 162.0}], "agreement": {"margin": 10.0, "all methods": {"on_each_member's_sign": {"agree": 6, "disagree": 0}, "on_each_pair's_order": {"agree": 12, "disagree": 0, "too_close_to_tell": 3}}, "r²SCAN against r²SCAN+rVV10": {"on_each_member's_sign": {"agree": 6, "disagree": 0}, "on_each_pair's_order": {"agree": 12, "disagree": 0, "too_close_to_tell": 3}, "mean_difference": -9.83, "mean_absolute_difference_as_percent_of_the_mean_size": 4.1, "mean_absolute_difference_in_changes_between_members_as_percent_of_their_mean_size": 7.1}, "PBEsol against r²SCAN+rVV10": {"on_each_member's_sign": {"agree": 6, "disagree": 0}, "on_each_pair's_order": {"agree": 12, "disagree": 0, "too_close_to_tell": 3}, "mean_difference": -10.3, "mean_absolute_difference_as_percent_of_the_mean_size": 4.4, "mean_absolute_difference_in_changes_between_members_as_percent_of_their_mean_size": 8.2}, "LDA against r²SCAN+rVV10": {"on_each_member's_sign": {"agree": 6, "disagree": 0}, "on_each_pair's_order": {"agree": 12, "disagree": 0, "too_close_to_tell": 3}, "mean_difference": 0.833, "mean_absolute_difference_as_percent_of_the_mean_size": 1.3, "mean_absolute_difference_in_changes_between_members_as_percent_of_their_mean_size": 11.9}, "HSE06 against r²SCAN+rVV10": {"on_each_member's_sign": {"agree": 6, "disagree": 0}, "on_each_pair's_order": {"agree": 12, "disagree": 0, "too_close_to_tell": 3}, "mean_difference": -12.0, "mean_absolute_difference_as_percent_of_the_mean_size": 5.1, "mean_absolute_difference_in_changes_between_members_as_percent_of_their_mean_size": 3.5}}}, {"quantity": "the mean barrier to one step of the wall, in mJ/m²", "methods_and_checks": ["Plane-wave PAW DFT at 0 K in the DFT code. The structures are r²SCAN+rVV10's, and the other methods are single points on those, scaled to their own lattices. These barriers are for a periodic cell, and none has been checked against a measurement. In AlN eight defects' effects on one changed by 100% of their mean size, on average, in a cell of twice the area. The wall was held flat, so that all the rows of atoms in one plane reverse together. A wall that moves row by row meets lower barriers."], "members": [{"member": "8.3%", "r²SCAN+rVV10": 286.0, "r²SCAN": 287.0, "PBEsol": 261.0, "LDA": 274.0, "HSE06": 283.0}, {"member": "16.7%", "r²SCAN+rVV10": 230.0, "r²SCAN": 231.0, "PBEsol": 210.0, "LDA": 219.0, "HSE06": 228.0}, {"member": "25.0%", "r²SCAN+rVV10": 187.0, "r²SCAN": 187.0, "PBEsol": 169.0, "LDA": 179.0, "HSE06": 183.0}, {"member": "33.3%", "r²SCAN+rVV10": 154.0, "r²SCAN": 155.0, "PBEsol": 138.0, "LDA": 145.0, "HSE06": 151.0}, {"member": "41.7%", "r²SCAN+rVV10": 155.0, "r²SCAN": 156.0, "PBEsol": 141.0, "LDA": 147.0, "HSE06": 153.0}, {"member": "50.0%", "note": "As those two cells relaxed, 2 of their 120 rows moved by over a third of a reversal, so the walls aren't all flat.", "r²SCAN+rVV10": 105.0, "r²SCAN": 106.0, "PBEsol": 93.0, "LDA": 98.0, "HSE06": 103.0}], "agreement": {"margin": 10.0, "all methods": {"on_each_member's_sign": {"agree": 6, "disagree": 0}, "on_each_pair's_order": {"agree": 14, "disagree": 0, "too_close_to_tell": 1}}, "r²SCAN against r²SCAN+rVV10": {"on_each_member's_sign": {"agree": 6, "disagree": 0}, "on_each_pair's_order": {"agree": 14, "disagree": 0, "too_close_to_tell": 1}, "mean_difference": 0.833, "mean_absolute_difference_as_percent_of_the_mean_size": 0.4, "mean_absolute_difference_in_changes_between_members_as_percent_of_their_mean_size": 0.4}, "PBEsol against r²SCAN+rVV10": {"on_each_member's_sign": {"agree": 6, "disagree": 0}, "on_each_pair's_order": {"agree": 14, "disagree": 0, "too_close_to_tell": 1}, "mean_difference": -17.5, "mean_absolute_difference_as_percent_of_the_mean_size": 9.4, "mean_absolute_difference_in_changes_between_members_as_percent_of_their_mean_size": 7.3}, "LDA against r²SCAN+rVV10": {"on_each_member's_sign": {"agree": 6, "disagree": 0}, "on_each_pair's_order": {"agree": 14, "disagree": 0, "too_close_to_tell": 1}, "mean_difference": -9.17, "mean_absolute_difference_as_percent_of_the_mean_size": 4.9, "mean_absolute_difference_in_changes_between_members_as_percent_of_their_mean_size": 3.0}, "HSE06 against r²SCAN+rVV10": {"on_each_member's_sign": {"agree": 6, "disagree": 0}, "on_each_pair's_order": {"agree": 14, "disagree": 0, "too_close_to_tell": 1}, "mean_difference": -2.67, "mean_absolute_difference_as_percent_of_the_mean_size": 1.4, "mean_absolute_difference_in_changes_between_members_as_percent_of_their_mean_size": 1.2}}}]}